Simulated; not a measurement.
{"series": "Adsorption of water and the alcohols, ROH, on amorphous SiO₂ with 2.1 OSiMe₃ and 2.1 OH per nm²", "what_changes": "the group R", "about": "These values are gathered from the members' own records, and the series may have further members that aren't given here. A pair of members is compared in the methods that have both. The methods disagree on it if two put it in opposite orders, each by more than any stated margin, and it's otherwise too close to tell if one is within that margin. Signs are counted likewise. A percentage is null where the mean size is within the margin. Agreement between methods doesn't show that they're right.", "quantities": [{"quantity": "adsorption energy, in eV", "methods_and_checks": ["Plane-wave PAW DFT, with one adsorbate in a periodic slab's cell. A learned potential proposed the poses, r²SCAN+rVV10 relaxed the best, and the other functionals took its lowest structure, which they relaxed again on metals and left as it was elsewhere, so another form may be lower in them. Each value is for the lowest structure found in which the adsorbate stays whole, counted from the clean slab and the free adsorbate, and is negative for binding. A member that reacted in every start, or in effect in its lowest structure, is missing. Reactions weren't searched for and no barrier was calculated, so a member with no remark on a lower product may be only metastable too. Members can also differ in their cell, as each one's coverage shows, and unlike surfaces in their slab's thickness and in how fully they're ended."], "members": [{"member": "H2O", "note": "0.7 per nm²; hydrogen-bonded, reaching below the outermost atoms; counted from a metastable form of the clean slab; its class is unchecked against measurements; its own record has a doubt", "r²SCAN+rVV10": -0.61, "rev-vdW-DF2": -0.54, "RPBE-D3": -0.49, "HSE06-D3": -0.57, "ωB97M-V": -0.6}, {"member": "MeOH", "note": "0.7 per nm²; hydrogen-bonded, reaching below the outermost atoms; counted from a metastable form of the clean slab; its class is unchecked against measurements; its own record has a doubt", "r²SCAN+rVV10": -0.75, "rev-vdW-DF2": -0.67, "RPBE-D3": -0.63, "HSE06-D3": -0.7, "ωB97M-V": -0.75}, {"member": "EtOH", "note": "0.7 per nm²; hydrogen-bonded, reaching below the outermost atoms; counted from a metastable form of the clean slab; its class is unchecked against measurements; its own record has a doubt", "r²SCAN+rVV10": -0.82, "rev-vdW-DF2": -0.73, "RPBE-D3": -0.7, "HSE06-D3": -0.77, "ωB97M-V": -0.83}, {"member": "iPrOH", "note": "0.7 per nm²; hydrogen-bonded, reaching below the outermost atoms; counted from a metastable form of the clean slab; its class is unchecked against measurements; its own record has a doubt", "r²SCAN+rVV10": -0.85, "rev-vdW-DF2": -0.76, "RPBE-D3": -0.73, "HSE06-D3": -0.81, "ωB97M-V": -0.88}, {"member": "BuOH", "note": "0.7 per nm²; hydrogen-bonded, reaching below the outermost atoms; counted from a metastable form of the clean slab; its class is unchecked against measurements; its own record has a doubt", "r²SCAN+rVV10": -0.93, "rev-vdW-DF2": -0.84, "RPBE-D3": -0.82, "HSE06-D3": -0.91, "ωB97M-V": -0.97}], "agreement": {"margin": 0.05, "all methods": {"on_each_member's_sign": {"agree": 5, "disagree": 0}, "on_each_pair's_order": {"agree": 9, "disagree": 0, "too_close_to_tell": 1}}, "rev-vdW-DF2 against r²SCAN+rVV10": {"on_each_member's_sign": {"agree": 5, "disagree": 0}, "on_each_pair's_order": {"agree": 9, "disagree": 0, "too_close_to_tell": 1}, "mean_difference": 0.084, "mean_absolute_difference_as_percent_of_the_mean_size": 10.6, "mean_absolute_difference_in_changes_between_members_as_percent_of_their_mean_size": 6.8}, "RPBE-D3 against r²SCAN+rVV10": {"on_each_member's_sign": {"agree": 5, "disagree": 0}, "on_each_pair's_order": {"agree": 9, "disagree": 0, "too_close_to_tell": 1}, "mean_difference": 0.118, "mean_absolute_difference_as_percent_of_the_mean_size": 14.9, "mean_absolute_difference_in_changes_between_members_as_percent_of_their_mean_size": 2.7}, "HSE06-D3 against r²SCAN+rVV10": {"on_each_member's_sign": {"agree": 5, "disagree": 0}, "on_each_pair's_order": {"agree": 9, "disagree": 0, "too_close_to_tell": 1}, "mean_difference": 0.04, "mean_absolute_difference_as_percent_of_the_mean_size": 5.1, "mean_absolute_difference_in_changes_between_members_as_percent_of_their_mean_size": 9.5}, "ωB97M-V against r²SCAN+rVV10": {"on_each_member's_sign": {"agree": 5, "disagree": 0}, "on_each_pair's_order": {"agree": 9, "disagree": 0, "too_close_to_tell": 1}, "mean_difference": -0.014, "mean_absolute_difference_as_percent_of_the_mean_size": 2.3, "mean_absolute_difference_in_changes_between_members_as_percent_of_their_mean_size": 17.6}}}]}